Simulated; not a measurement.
{"formula": "KAu2F7", "space_group": "C2/c", "property": "orbital make-up of the electronic states", "method": {"name": "r²SCAN, with Löwdin's projections of the states", "program": "our DFT code", "known_error": "In our tests on 61 crystals, our DFT code and VASP agreed within 0.05 eV on a centre and 1 point on a share nine times in ten, but another choice of orbitals often changes a share by 10 to 60% of itself, and typically moves a centre by 0.1 eV, or by 0.3 for an early metal's d and 0.7 for a metal's p."}, "notes": ["Our DFT code projects the states on free atoms' orbitals, made orthogonal by Löwdin's method, and our own script averages over energy, so counts and shares are approximate.", "A shell's centre is the mean energy of the middle 80% of its filled states, over all its element's atoms, and its marks are the means around their 10% and 90% points. Its count includes its share of the bonds, so a formally empty shell has one too.", "What a shell has below the lowest energy that is counted, as in the 2s bands of N, O and F, is left out, so its count can be short.", "Energies are from the valence-band top, and states are counted down to −12 eV, or −17 for K 3p. A shell may have gaps between its marks, so its centre is a mean and needn't be a level. Weight in a distant band can pull a mark far out, and the centre too.", "The shares of the highest filled and the lowest empty state are means over any states that are degenerate with them. Those within 0.3 eV can differ, since a flatter band nearby can outweigh that state.", "The rest of the states lies in shells that aren't named, such as most elements' outer s, or in no orbital, as between the atoms. Most metals' empty p shells aren't projected on, so their neighbours' counts and shares take in part of that weight.", "These states are calculated without spin–orbit coupling, which would split Au 5d.", "The remaining notes are on the crystal's structure and ground state.", "In our tests on compounds of Rh, Ir, Pd, Pt or Au with oxygen or a halogen, the gap in r²SCAN was typically 30 to 50% narrower than HSE06's, which may itself be too wide.", "With spin–orbit coupling a gap in r²SCAN is usually too narrow, so it needn't be nearer the real one than the gap without."], "caution": "The crystal's structure or ground state is in some doubt; see the notes after the results.", "structure": {"cell": {"a": 10.484, "b": 9.325, "c": 7.337, "beta": 109.67}, "sites": [["K", "4e", 0, 0.1726, 0.25], ["Au", "8f", 0.1799, 0.4174, 0.8603], ["F", "4e", 0, 0.6795, 0.25], ["F", "8f", 0.1427, 0.0039, 0.0317], ["F", "8f", 0.0995, 0.4186, 0.4388], ["F", "8f", 0.2627, 0.2513, 0.7905]], "relaxed_in": "r²SCAN", "starting_structure": "a guess, made by putting other elements into another crystal's structure, and relaxing or resizing it with learned potentials"}, "values": {"filled_shells": {"K 3p": {"electrons_per_atom": 6.0, "centre_eV": -9.89, "lower_mark_eV": -9.9, "upper_mark_eV": -9.9}, "Au 5d": {"electrons_per_atom": 8.6, "centre_eV": -2.75, "lower_mark_eV": -5.8, "upper_mark_eV": -0.3}, "F 2p": {"electrons_per_atom": 5.6, "centre_eV": -2.74, "lower_mark_eV": -5.5, "upper_mark_eV": -0.5}}, "shares_within_0.3_eV_of_the_valence_band_top_percent": {"F 2p": 58, "Au 5d": 40, "the rest": 2}, "shares_within_0.3_eV_of_the_conduction_band_bottom_percent": {"Au 5d": 49, "F 2p": 44, "the rest": 7}, "shares_of_the_highest_filled_state_percent": {"F 2p": 60, "Au 5d": 39, "the rest": 2}, "shares_of_the_lowest_empty_state_percent": {"Au 5d": 50, "F 2p": 43, "the rest": 7}}, "ground_state": {"method": "r²SCAN", "program": "our DFT code", "energy_above_hull_meV_per_atom": 15, "magnetic_order": "none"}, "notes_on_the_results": {"notes": ["The highest energy at which K 3p holds most of the states is −9.85 eV, and the next band begins 2.60 eV above that.", "The remaining notes are on the crystal's structure and ground state.", "The crystal's relaxation moved far from the starting structure."]}, "run_times": {"this_property": ["Our DFT code, r²SCAN single point with density of states (20 atoms, 4×4×4 k-mesh, 8×8×8 k-mesh for the density of states): 51 s on 16 vCPUs (Intel Xeon)."]}}